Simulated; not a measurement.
{"series": "added HX (1.9 per nm², or 1/3 for each (1×1) cell of the unreconstructed face), on bare rutile GeO₂(110)", "what_changes": "the halogen X", "about": "These values are gathered from the members' own records, and the series may have further members that aren't given here. A pair of members is compared in the methods that have both. The methods disagree on it if two put it in opposite orders, each by more than any stated margin, and it's otherwise too close to tell if one is within that margin. Signs are counted likewise. A percentage is null where the mean size is within the margin. Agreement between methods doesn't show that they're right.", "quantities": [{"quantity": "the mean energy of HX(g) → HX(surface, split or whole), in eV", "methods_and_checks": ["r²SCAN+rVV10, on the lowest structures that a search on learned potentials and DFT's relaxations found. A mean or a change counts from the starting surface. RPBE, rev-vdW-DF2 and HSE06 are single points on the r²SCAN+rVV10 structures and lattice, and of those only rev-vdW-DF2 has dispersion. The cell keeps the untreated lattice, so a modified layer can be strained. Energies have no zero-point, thermal or spin–orbit terms, and none is a barrier. These values haven't been checked against measurements."], "members": [{"member": "F", "note": "The added atoms lie on the surface, and break none of its back bonds. Still whole: 0 of the 2 HF.", "r²SCAN+rVV10": -1.94, "RPBE": -1.09, "rev-vdW-DF2": -1.59, "HSE06": -1.64}, {"member": "Cl", "note": "The added atoms lie on the surface, and break none of its back bonds. Still whole: 0 of the 2 HCl.", "r²SCAN+rVV10": -1.84, "RPBE": -0.92, "rev-vdW-DF2": -1.57, "HSE06": -1.51}, {"member": "Br", "note": "The added atoms lie on the surface, and break none of its back bonds. Still whole: 0 of the 2 HBr.", "r²SCAN+rVV10": -1.92, "RPBE": -0.96, "rev-vdW-DF2": -1.65, "HSE06": -1.56}], "agreement": {"margin": 0.03, "all methods": {"on_each_member's_sign": {"agree": 3, "disagree": 0}, "on_each_pair's_order": {"agree": 1, "disagree": 1, "too_close_to_tell": 1}}, "RPBE against r²SCAN+rVV10": {"on_each_member's_sign": {"agree": 3, "disagree": 0}, "on_each_pair's_order": {"agree": 2, "disagree": 0, "too_close_to_tell": 1}, "mean_difference": 0.91, "mean_absolute_difference_as_percent_of_the_mean_size": 47.9, "mean_absolute_difference_in_changes_between_members_as_percent_of_their_mean_size": 110.0}, "rev-vdW-DF2 against r²SCAN+rVV10": {"on_each_member's_sign": {"agree": 3, "disagree": 0}, "on_each_pair's_order": {"agree": 1, "disagree": 0, "too_close_to_tell": 2}, "mean_difference": 0.297, "mean_absolute_difference_as_percent_of_the_mean_size": 15.6, "mean_absolute_difference_in_changes_between_members_as_percent_of_their_mean_size": 80.0}, "HSE06 against r²SCAN+rVV10": {"on_each_member's_sign": {"agree": 3, "disagree": 0}, "on_each_pair's_order": {"agree": 2, "disagree": 0, "too_close_to_tell": 1}, "mean_difference": 0.33, "mean_absolute_difference_as_percent_of_the_mean_size": 17.4, "mean_absolute_difference_in_changes_between_members_as_percent_of_their_mean_size": 60.0}}}, {"quantity": "the rise of the vacuum level over the slab's inside, in eV", "methods_and_checks": ["r²SCAN+rVV10, on the lowest structures that a search on learned potentials and DFT's relaxations found. A mean or a change counts from the starting surface. RPBE, rev-vdW-DF2 and HSE06 are single points on the r²SCAN+rVV10 structures and lattice, and of those only rev-vdW-DF2 has dispersion. The cell keeps the untreated lattice, so a modified layer can be strained. Energies have no zero-point, thermal or spin–orbit terms, and none is a barrier. These values haven't been checked against measurements."], "members": [{"member": "F", "r²SCAN+rVV10": -0.23, "RPBE": -0.19, "rev-vdW-DF2": -0.21, "HSE06": -0.23}, {"member": "Cl", "r²SCAN+rVV10": -0.2, "RPBE": -0.15, "rev-vdW-DF2": -0.2, "HSE06": -0.21}, {"member": "Br", "r²SCAN+rVV10": -0.24, "RPBE": -0.19, "rev-vdW-DF2": -0.26, "HSE06": -0.25}], "agreement": {"margin": 0.03, "all methods": {"on_each_member's_sign": {"agree": 3, "disagree": 0}, "on_each_pair's_order": {"agree": 1, "disagree": 0, "too_close_to_tell": 2}}, "RPBE against r²SCAN+rVV10": {"on_each_member's_sign": {"agree": 3, "disagree": 0}, "on_each_pair's_order": {"agree": 1, "disagree": 0, "too_close_to_tell": 2}, "mean_difference": 0.0467, "mean_absolute_difference_as_percent_of_the_mean_size": 20.9, "mean_absolute_difference_in_changes_between_members_as_percent_of_their_mean_size": null}, "rev-vdW-DF2 against r²SCAN+rVV10": {"on_each_member's_sign": {"agree": 3, "disagree": 0}, "on_each_pair's_order": {"agree": 1, "disagree": 0, "too_close_to_tell": 2}, "mean_difference": 0.0, "mean_absolute_difference_as_percent_of_the_mean_size": 6.0, "mean_absolute_difference_in_changes_between_members_as_percent_of_their_mean_size": null}, "HSE06 against r²SCAN+rVV10": {"on_each_member's_sign": {"agree": 3, "disagree": 0}, "on_each_pair's_order": {"agree": 1, "disagree": 0, "too_close_to_tell": 2}, "mean_difference": -0.00667, "mean_absolute_difference_as_percent_of_the_mean_size": 3.0, "mean_absolute_difference_in_changes_between_members_as_percent_of_their_mean_size": null}}}, {"quantity": "the energy to take off H₂O(g), in eV", "methods_and_checks": ["r²SCAN+rVV10. Each value is one local removal from the lowest structure that a search found, with ligands from within 5 Å. What stays behind was only relaxed, so a value is an upper bound, and can jump by several eV between members with the atom that was within reach and how well its hole heals. All the methods share those structures, so their agreement doesn't make such a jump a trend in etching. None has been checked against a measurement. RPBE, rev-vdW-DF2 and HSE06 are single points on the r²SCAN+rVV10 structures and lattice, and of those only rev-vdW-DF2 has dispersion. The cell keeps the untreated lattice, so a modified layer can be strained. Energies have no zero-point, thermal or spin–orbit terms, and none is a barrier."], "members": [{"member": "F", "note": "Bonds cut: 3 Ge–O and 2 O–H. It had none of its 2 ligands, and took 2 from other atoms. With the rest in its lowest known form it would be 2.20 eV in r²SCAN+rVV10.", "r²SCAN+rVV10": 3.9, "RPBE": 2.85, "rev-vdW-DF2": 3.51, "HSE06": 3.58}, {"member": "Cl", "note": "Bonds cut: 3 Ge–O and 2 O–H. It had none of its 2 ligands, and took 2 from other atoms. With the rest in its lowest known form it would be 2.42 eV in r²SCAN+rVV10.", "r²SCAN+rVV10": 4.41, "RPBE": 2.83, "rev-vdW-DF2": 3.91, "HSE06": 3.86}, {"member": "Br", "note": "Bonds cut: 3 Ge–O and 2 O–H. It had none of its 2 ligands, and took 2 from other atoms. With the rest in its lowest known form it would be 2.51 eV in r²SCAN+rVV10.", "r²SCAN+rVV10": 4.41, "RPBE": 2.75, "rev-vdW-DF2": 3.87, "HSE06": 3.85}], "agreement": {"margin": 0.03, "all methods": {"on_each_member's_sign": {"agree": 3, "disagree": 0}, "on_each_pair's_order": {"agree": 0, "disagree": 1, "too_close_to_tell": 2}}, "RPBE against r²SCAN+rVV10": {"on_each_member's_sign": {"agree": 3, "disagree": 0}, "on_each_pair's_order": {"agree": 0, "disagree": 1, "too_close_to_tell": 2}, "mean_difference": -1.43, "mean_absolute_difference_as_percent_of_the_mean_size": 33.7, "mean_absolute_difference_in_changes_between_members_as_percent_of_their_mean_size": 119.6}, "rev-vdW-DF2 against r²SCAN+rVV10": {"on_each_member's_sign": {"agree": 3, "disagree": 0}, "on_each_pair's_order": {"agree": 2, "disagree": 0, "too_close_to_tell": 1}, "mean_difference": -0.477, "mean_absolute_difference_as_percent_of_the_mean_size": 11.2, "mean_absolute_difference_in_changes_between_members_as_percent_of_their_mean_size": 29.4}, "HSE06 against r²SCAN+rVV10": {"on_each_member's_sign": {"agree": 3, "disagree": 0}, "on_each_pair's_order": {"agree": 2, "disagree": 0, "too_close_to_tell": 1}, "mean_difference": -0.477, "mean_absolute_difference_as_percent_of_the_mean_size": 11.2, "mean_absolute_difference_in_changes_between_members_as_percent_of_their_mean_size": 47.1}}}]}